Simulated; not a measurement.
{"material": "F-43m CdS(100) on Pnnm OsP₂(101)", "family": "junctions of semiconductors and insulators", "design": {"substrate": "OsP2", "film": "CdS F-43m", "fit": 1}, "method": "One abrupt interface between two stoichiometric slabs in vacuum, at 0 K, with the film strained to the substrate. Indices are on the axes of each space group's standard setting. Each crystal was relaxed beforehand in r²SCAN+rVV10 in VASP. The learned potential PET-MAD ranked its faces and endings, and with D3 chose the arrangement, and but for magnetic metals and some other magnets set the film's thinning and inner displacements and each slab's far face, which DFT holds as they are. r²SCAN+rVV10 in our DFT code (PAW, 480 eV, dipole correction) relaxed up to 6 Å on each side of the interface, and the same atoms of each slab alone, for up to three pairs of endings. The values are those of the pair with the highest work of separation less the cost of its two cuts, which is the potential's less what the bare slabs gain in DFT. Band edges are those of the unstrained bulk crystals in HSE06, plus any spin–orbit shift from r²SCAN in VASP, lined up by the atoms' potentials in each slab's middle, and followed to the interface along any field there.", "check_against_measurements": {"summary": "The valence offsets were compared with published measurements on 103 pairs, whatever face was measured, and the conduction offsets on 40, many of them derived from measured gaps. They were 0.91 and 0.93 eV off (root mean square). Half of the valence offsets were within 0.38 eV, but 19 missed by over 1 eV, and the worst by 3.9 eV. Sorted afterwards, those with a face that is said to be made neutral by a partly filled plane, or with a warning of a field, did no better than predicting no change, and those with a gap of over 6 eV were about 1.2 eV off. The work and the dipole are unchecked. About a fifth of the library was added after this comparison: most of its magnets, ordered alloys and semimetals, every crystal of over 24 atoms, and those with Pr, Nd or a noble gas.", "properties": {"valence offset": {"bar": "missed, with a mean error in a change of 0.92 eV, against a bar of 0.35 and 1.76 for predicting no change", "least_change_taken_as_resolved": "0.95 eV"}, "conduction offset": {"bar": "missed, with a mean error in a change of 0.70 eV, against a bar of 0.35 and 1.42 for predicting no change", "least_change_taken_as_resolved": "0.95 eV"}}}, "known_limit": "Our DFT code often warns that a k-mesh, which is shifted off Γ, lacks the crystal's symmetry. For 107 bulk crystals with that warning, the HSE06 gaps were within 0.1 eV of VASP's. Its effect on the slabs is untested.", "warnings": ["Nothing tests how far the two crystals would react in time, or whether this interface could be grown. Other faces, endings or oxygen contents can give very different values."], "caution": "Some of these results are doubtful; see the notes after them.", "substrate": {"formula": "OsP2", "space_group": "Pnnm", "lattice_lengths_A": [5.088, 5.895, 2.931], "face": "(101)", "cells_in_the_ending": 1, "outer_planes_before_relaxing": "P₂, Os₂ at 0.4 Å, P₂ at 0.8 Å, P₂ at 2.5 Å", "on_the_relaxed_bare_face": "each element's outermost atom lies at a depth of 0.0 Å for P and 0.4 Å for Os", "hse06_gap_eV": 1.38, "r2scan_rvv10_gap_without_spin_orbit_coupling_eV": 0.92, "spin_orbit_coupling_included": true, "bare_ionisation_energy_eV": 5.61, "bare_electron_affinity_eV": 4.23}, "film": {"formula": "CdS", "space_group": "F-43m", "lattice_lengths_A": [5.862, 5.862, 5.862], "face": "(100)", "cells_in_the_ending": 2, "outer_planes_before_relaxing": "S, Cd₂ at 1.5 Å, S₂ at 2.9 Å", "on_the_relaxed_bare_face": "each element's outermost atom lies at a depth of 0.0 Å for S and 1.7 Å for Cd", "note": "The lattice lengths are the unstrained crystal's, and the bare levels the strained film's.", "hse06_gap_eV": 2.11, "r2scan_rvv10_gap_without_spin_orbit_coupling_eV": 1.5, "spin_orbit_coupling_included": true, "bare_ionisation_energy_eV": 7.84, "bare_electron_affinity_eV": 5.73}, "fit": "2 cells of CdS(100) on 1 of OsP₂(101), with [001] along [10-1], in 34.6 Å² and 86 atoms; the film is strained by +0.6% and +0.2% in the plane and −0.5% along its normal", "values": {"valence_offset_eV": -1.01, "conduction_offset_eV": -0.28, "work_of_separation_J_per_m2": 1.67, "shortest_distance_across_A": 2.12, "interface_dipole_eV": 1.22, "alignment": "staggered (type II), with the lower conduction edge in CdS and the higher valence edge in OsP₂"}, "standard_errors": {}, "definitions": {"valence_offset_eV": "The film's valence edge less the substrate's.", "conduction_offset_eV": "The film's conduction edge less the substrate's.", "work_of_separation_J_per_m2": "The energy to part the interface into two relaxed slabs, with the film still strained.", "shortest_distance_across_A": "The shortest distance between an atom of the substrate and one of the film.", "interface_dipole_eV": "How far joining raises the film's levels against the substrate's, from where a common vacuum level puts them."}, "search": ["the learned potential PET-MAD, with D3's dispersion, relaxed 32 placings of 2 pairs of endings, and has a work of separation of 1.58 J/m² for this one", "OsP₂ ends, before relaxing and in one cell of its face, in P₂, Os₂ at 0.4 Å, P₂ at 0.8 Å, P₂ at 2.5 Å", "CdS(100) is made neutral by a partly filled outer plane, and ends, before relaxing and in 2 cells of its face, in S, Cd₂ at 1.5 Å, S₂ at 2.9 Å"], "other_endings": ["in the same DFT with CdS ending in Cd, S₂ at 1.5 Å, Cd₂ at 2.9 Å, which ranks 0.33 J/m² behind: valence offset −1.25 eV, conduction offset −0.52 eV, dipole −0.64 eV and work of separation 1.03 J/m², with a bare ionisation energy of 6.22 eV for CdS and Cd–P nearest across (its joined cell's furthest atom, of Cd, moved 1.58 Å; less sure, for states deep in a bare slab's gap, a rearranged joined cell and a rearranged bare slab)"], "bonding": "shortest distance across 2.12 Å (S–P, the film's atom first); contacts within 1.17 times their covalent radii and 0.7 Å of both atoms' shortest: S–P 2.9 per nm² at 2.12 Å, S–Os 2.9 per nm² at 2.46 Å, Cd–P 2.9 per nm² at 2.68 Å, Cd–Os 2.9 per nm² at 2.77 Å", "structure": {"cell_A": [[5.872, 0.0, 0.0], [0.0, 5.895, 0.0], [0.0, 0.0, 60.48]], "symbols": "P P Os Os P P P P Os Os P P P P Os Os P P P P Os Os P P P P Os Os P P P P Os Os P P P P Os Os P P P P Os Os P P P P Os Os P P S Cd Cd S S Cd Cd S S Cd Cd S S Cd Cd S S Cd Cd S S Cd Cd S S Cd Cd S S Cd Cd S", "substrate_atoms": 54, "positions_from_the_learned_potential_A": [[5.15, 3.72, 7.56], [2.21, 5.13, 7.55], [0.06, 5.83, 7.96], [2.99, 3.02, 7.96], [0.79, 2.2, 8.07], [3.72, 0.76, 8.07], [3.65, 3.69, 9.99], [0.72, 5.15, 9.99], [4.37, 0.01, 10.41], [1.43, 2.94, 10.41], [5.1, 2.2, 10.8], [2.17, 0.75, 10.8], [2.19, 3.7, 12.5], [5.13, 5.15, 12.5], [2.91, 0.0, 12.91], [5.84, 2.95, 12.91], [3.62, 2.2, 13.32], [0.69, 0.75, 13.32], [0.73, 3.7, 15.04], [3.66, 5.15, 15.04], [1.44, 0.0, 15.45], [4.38, 2.95, 15.45], [2.16, 2.2, 15.86], [5.1, 0.75, 15.86], [5.14, 3.7, 17.58], [2.2, 5.15, 17.58], [5.85, 0.0, 17.99], [2.92, 2.95, 17.99], [0.7, 2.2, 18.4], [3.63, 0.75, 18.4], [3.67, 3.7, 20.12], [0.74, 5.15, 20.12], [4.39, 0.0, 20.53], [1.45, 2.95, 20.53], [5.11, 2.2, 20.94], [2.17, 0.75, 20.94], [2.21, 3.7, 22.66], [5.15, 5.15, 22.66], [2.93, 0.0, 23.07], [5.86, 2.95, 23.07], [3.64, 2.2, 23.48], [0.71, 0.75, 23.48], [0.74, 3.69, 25.19], [3.67, 5.14, 25.19], [1.48, 5.89, 25.58], [4.41, 2.94, 25.58], [2.18, 2.21, 26.0], [5.14, 0.73, 26.0], [5.07, 3.7, 27.85], [2.1, 5.13, 27.83], [5.79, 0.03, 28.04], [2.88, 2.93, 28.04], [0.7, 2.21, 28.56], [3.58, 0.78, 28.46], [1.58, 2.75, 52.93], [0.57, 4.02, 51.18], [2.84, 1.74, 51.18], [1.7, 5.8, 49.79], [4.62, 2.86, 49.78], [0.19, 1.35, 48.33], [3.16, 4.33, 48.32], [1.68, 2.84, 46.87], [4.62, 5.79, 46.87], [0.21, 4.32, 45.42], [3.15, 1.37, 45.42], [1.68, 5.79, 43.96], [4.62, 2.84, 43.96], [0.21, 1.37, 42.5], [3.15, 4.32, 42.5], [1.68, 2.84, 41.04], [4.62, 5.79, 41.04], [0.21, 4.32, 39.58], [3.15, 1.37, 39.58], [1.68, 5.79, 38.13], [4.62, 2.84, 38.13], [0.21, 1.37, 36.67], [3.15, 4.32, 36.67], [1.68, 2.84, 35.21], [4.62, 5.79, 35.21], [0.28, 4.42, 33.77], [3.12, 1.28, 33.75], [1.74, 5.73, 32.17], [4.57, 2.92, 32.46], [0.41, 1.71, 31.09], [2.99, 3.81, 30.66], [4.54, 5.89, 30.15]], "relaxed_positions_A": [[5.15, 3.72, 7.56], [2.21, 5.13, 7.55], [0.06, 5.83, 7.96], [2.99, 3.02, 7.96], [0.79, 2.2, 8.07], [3.72, 0.76, 8.07], [3.65, 3.69, 9.99], [0.72, 5.15, 9.99], [4.37, 0.01, 10.41], [1.43, 2.94, 10.41], [5.1, 2.2, 10.8], [2.17, 0.75, 10.8], [2.19, 3.7, 12.5], [5.13, 5.15, 12.5], [2.91, 0.0, 12.91], [5.84, 2.95, 12.91], [3.62, 2.2, 13.32], [0.69, 0.75, 13.32], [0.73, 3.7, 15.04], [3.66, 5.15, 15.04], [1.44, 0.0, 15.45], [4.38, 2.95, 15.45], [2.16, 2.2, 15.86], [5.1, 0.75, 15.86], [5.14, 3.7, 17.58], [2.2, 5.15, 17.58], [5.85, 0.0, 17.99], [2.92, 2.95, 17.99], [0.7, 2.2, 18.4], [3.63, 0.75, 18.4], [3.67, 3.7, 20.12], [0.74, 5.15, 20.12], [4.39, 0.0, 20.53], [1.45, 2.95, 20.53], [5.11, 2.2, 20.94], [2.17, 0.75, 20.94], [2.21, 3.7, 22.66], [5.15, 5.15, 22.66], [2.93, 0.0, 23.07], [5.86, 2.95, 23.07], [3.64, 2.2, 23.48], [0.71, 0.75, 23.48], [0.73, 3.7, 25.19], [3.66, 5.14, 25.21], [1.46, 5.89, 25.61], [4.39, 2.95, 25.62], [2.18, 2.19, 25.99], [5.11, 0.75, 26.0], [5.01, 3.74, 27.83], [2.07, 5.13, 27.88], [5.78, 0.08, 28.09], [2.82, 2.92, 28.11], [0.67, 2.23, 28.36], [3.56, 0.78, 28.5], [1.82, 2.66, 52.91], [0.82, 3.93, 51.16], [3.09, 1.65, 51.17], [1.95, 5.72, 49.77], [4.87, 2.78, 49.76], [0.44, 1.27, 48.31], [3.41, 4.25, 48.3], [1.93, 2.75, 46.86], [4.87, 5.7, 46.86], [0.46, 4.23, 45.4], [3.4, 1.28, 45.4], [1.93, 5.7, 43.94], [4.87, 2.75, 43.94], [0.46, 1.28, 42.48], [3.4, 4.23, 42.48], [1.93, 2.75, 41.02], [4.87, 5.7, 41.02], [0.46, 4.23, 39.57], [3.4, 1.28, 39.57], [1.93, 5.7, 38.11], [4.87, 2.75, 38.11], [0.46, 1.28, 36.65], [3.4, 4.23, 36.65], [1.93, 2.75, 35.2], [4.87, 5.7, 35.2], [0.45, 4.26, 33.76], [3.42, 1.26, 33.72], [1.99, 5.6, 32.27], [4.94, 2.75, 32.31], [0.78, 1.43, 30.92], [3.15, 3.74, 30.73], [4.52, 5.88, 30.21]], "largest_force_eV_per_A": 0.072}, "notes_on_the_results": {"warnings": ["Alone, the slab of OsP₂ has states deep in its gap, as a face that isn't fully reconstructed does. Its bare levels, the dipole and the work may therefore be far from a real surface's, and so may the line-up where the crystals hardly bond.", "CdS's bare levels, and so the dipole, are those of its partly filled plane, and may be far from a real surface's. So may the line-up, where the crystals hardly bond.", "The joined cell has next to no gap in r²SCAN, so the offsets depend on how the states there are filled."]}, "run_times": ["structure search with the learned potential PET-MAD and D3 (86 atoms): 163 s on 16 vCPUs (Intel Xeon).", "r²SCAN+rVV10 potentials and edges of a bulk crystal in our DFT code, 2 runs (2 to 6 atoms): 11 to 13 s each on 16 vCPUs (AMD EPYC, Intel Xeon).", "HSE06 band edges of a bulk crystal in our DFT code, 2 runs (2 to 6 atoms): 7 s each on 16 vCPUs (AMD EPYC, Intel Xeon).", "r²SCAN+rVV10 relaxation of a slab in our DFT code, 5 runs (32 to 86 atoms): 42 to 705 s each on 16 vCPUs (AMD EPYC).", "r²SCAN+rVV10 single point of a slab in our DFT code, 5 runs (32 to 86 atoms): 18 to 250 s each on 16 vCPUs (AMD EPYC)."]}